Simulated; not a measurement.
{"title": "Ordered monolayers of R–C≡CH (R = dodecyl) on Ge(100)-(2×1), with one H on each dimer atom", "method": "Plane-wave PAW DFT in VASP 6.6.1, at 0 K with no vibrations. rev-vdW-DF2 relaxed the structures, and r²SCAN+rVV10, optB88-vdW and BEEF-vdW are single points on those. The three vdW-DFs use VASP's recommended PAW datasets at 500 eV, and r²SCAN+rVV10 harder ones at 600 eV. The single points have real-space projectors, a dipole correction and on a metal a finer mesh of k-points than the relaxations. Smearing is Gaussian, of 0.15 eV on a metal and otherwise 0.03, and energies are extrapolated to none. At each density, rigid molecules with extended chains were packed from random starts, the learned potential PET-MAD-S with D3 relaxed and varied the best of those, and DFT relaxed the lowest few. The free molecule is the lowest of up to four conformers, with its chain extended.", "known_errors": "This kind of calculation missed our marks against measured monolayers, each of which was compared at its measured density, or else at the one with the lowest energy per molecule. For 33 layers the change of work function was off by 0.5 to 0.6 eV (69 to 87%, by the functional), mostly too negative, which is about as poor as guessing one value. Only 8 of those were measured from a clean face, and there rev-vdW-DF2 was off by 0.4 eV (56%). The tilts of 22 were off by 23° (109%), mostly too large. The thicknesses of 13 were off by 18%, and the densities of 18 by 19%, both mostly too small. The energies are unchecked. A second, harder search of 55 random layers found a packing over 0.1 eV lower for 3 of them, by up to 0.3 eV (16%). It moved their changes of work function, which depend strongly on the packing, by about 0.14 eV (12%) on average, and by up to 1.6 eV. Finer k-points moved 16 layers' energies by at most 0.02 eV (0.3% on average). The layer is a perfect crystal with at most three molecules in its cell, on a flat face. So small a cell can space the heads unevenly, which overstates a layer's crowding. A real layer has disordered chains, domains and pinholes, and may rebuild the face, as thiolates do on Cu, Ag and Au by binding adatoms. The search started from the stated form of the head, with acidic protons free to move, so another form may be lower. No barrier to forming the layer, or to its falling apart, was calculated. The energies leave out the entropy that a gas loses on binding, and any solvent, so they don't by themselves say which density forms. ", "face": {"name": "Ge(100)-(2×1), with one H on each dimer atom", "made": "The slab was cut from the bulk crystal, with 7 atomic layers and an H-capped back. The lowest 2 layers and their H are held. It keeps the lattice constants of r²SCAN+rVV10, and was relaxed again in each layer's own cell."}, "molecule": {"formula": "C₁₄H₂₆", "smiles": "C#CCCCCCCCCCCCC", "R": "dodecyl"}, "equation": "Ge–H* + R–C≡CH → Ge–CH=CHR*", "notation": "* marks what is on the face, and a negative energy is downhill from the clean face and the gas. A tilt is from the face's normal, and the thickness runs from the clean face's highest atom to each molecule's highest, both other than H, and is averaged over the cell's molecules. The change of work function is that of the vacuum level over the face, against that under the slab. It leaves out band bending.", "layers": [{"molecules_per_nm²": 3.13, "area_per_molecule_Å²": 32.0, "molecules_in_the_cell": 1, "k_points": "2×4", "energy_of_the_equation_per_molecule_eV": {"rev-vdW-DF2": -2.85, "r²SCAN+rVV10": -2.98, "optB88-vdW": -3.26, "BEEF-vdW": -2.43}, "energy_per_area_in_rev-vdW-DF2_eV_per_nm²": -8.9, "change_of_work_function_eV": {"rev-vdW-DF2": -0.78, "r²SCAN+rVV10": -0.78, "optB88-vdW": -0.78, "BEEF-vdW": -0.79}, "tilt_of_each_tail_degrees": [58], "thickness_Å": 10.4, "gauche_bonds_within_the_cell's_tails": 0, "each_molecule's_bonds_to_the_face_Å": ["C–Ge 1.96"], "packings_relaxed_with_the_potential": 77, "DFT's_other_packings_above_it_eV_per_molecule": [0.04]}], "structure_of_one_layer": {"molecules_per_nm²": 3.13, "cell_Å": [[5.657, -5.657, 0.0], [2.828, 2.828, 0.0], [0.0, 0.0, 48.0]], "atoms_Å": ["Ge 2.83 0.00 1.94 held", "H 1.98 -0.85 1.01 held", "H 3.68 0.85 1.01 held", "Ge 5.66 -2.83 1.94 held", "H 4.81 -3.67 1.00 held", "H 6.50 -1.98 1.00 held", "Ge 4.24 -1.41 3.35 held", "Ge 1.41 1.41 3.35 held", "Ge 2.85 -2.85 4.80", "Ge 5.63 -5.63 4.80", "Ge 4.24 -4.24 6.32", "Ge 1.41 -1.41 6.16", "Ge 5.65 -2.82 7.81", "Ge 2.83 0.00 7.56", "Ge 1.47 1.33 9.14", "Ge 4.16 -1.32 9.15", "Ge 0.52 -0.55 10.43", "H 2.94 2.66 11.88", "Ge 5.15 0.53 10.47", "C 5.74 0.19 12.31", "C 7.04 0.12 12.62", "C 7.63 -0.05 14.00", "C 8.87 -0.94 14.01", "C 9.60 -0.95 15.35", "C 10.89 -1.78 15.33", "C 11.59 -1.82 16.69", "C 12.90 -2.60 16.69", "C 13.57 -2.65 18.06", "C 14.90 -3.41 18.07", "C 15.55 -3.48 19.45", "C 16.88 -4.23 19.46", "C 17.53 -4.32 20.84", "C 18.87 -5.06 20.82", "H 4.97 0.10 13.08", "H 7.79 0.22 11.82", "H 6.86 -0.42 14.70", "H 7.92 0.96 14.37", "H 9.57 -0.59 13.22", "H 8.59 -1.97 13.73", "H 8.92 -1.34 16.14", "H 9.84 0.09 15.65", "H 11.57 -1.37 14.56", "H 10.65 -2.82 15.00", "H 10.90 -2.25 17.44", "H 11.78 -0.78 17.02", "H 12.71 -3.63 16.33", "H 13.59 -2.15 15.95", "H 13.74 -1.61 18.42", "H 12.88 -3.11 18.79", "H 14.74 -4.43 17.68", "H 15.60 -2.93 17.36", "H 14.85 -3.97 20.16", "H 15.70 -2.46 19.84", "H 17.58 -3.74 18.76", "H 16.73 -5.25 19.06", "H 16.84 -4.83 21.54", "H 17.67 -3.30 21.24", "H 18.75 -6.10 20.50", "H 19.35 -5.06 21.82", "H 19.57 -4.58 20.12"]}, "run_times": ["rev-vdW-DF2 relaxation of a molecule in VASP, with the learned potential PET-MAD-S choosing the steps (40 atoms): 304 s on 32 vCPUs (Intel Xeon).", "single points of a molecule in VASP, in rev-vdW-DF2, optB88-vdW, BEEF-vdW (40 atoms): 408 s on 32 vCPUs (AMD EPYC).", "single points of a molecule in VASP, in r²SCAN+rVV10 (40 atoms): 608 s on 32 vCPUs (AMD EPYC).", "search over packings with the learned potential PET-MAD-S and D3 (60 atoms): 345 s on 16 vCPUs (AMD EPYC).", "rev-vdW-DF2 relaxation in VASP, with the learned potential PET-MAD-S choosing the steps, 2 runs (60 atoms): 2,140 to 2,662 s each on 32 vCPUs (AMD EPYC).", "rev-vdW-DF2 relaxation in VASP, with the learned potential PET-MAD-S choosing the steps, 2 runs (20 atoms): 392 to 537 s each on 16 vCPUs (AMD EPYC).", "single points in VASP, in rev-vdW-DF2, optB88-vdW, BEEF-vdW (60 atoms): 1,358 s on 32 vCPUs (AMD EPYC).", "single points in VASP, in r²SCAN+rVV10, 2 runs (20 to 60 atoms): 659 to 881 s each on 32 vCPUs (AMD EPYC, Intel Xeon).", "single points in VASP, in rev-vdW-DF2, with spin (60 atoms): 643 s on 32 vCPUs (AMD EPYC).", "single points in VASP, in rev-vdW-DF2, optB88-vdW, BEEF-vdW (20 atoms): 1,617 s on 16 vCPUs (Intel Xeon)."]}